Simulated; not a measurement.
{"formula": "LaAg3P2S8", "space_group": "C2/c", "property": "band gap", "method": {"name": "HSE06, without phonons or spin–orbit coupling, but for the values that name the coupling", "program": "dft", "known_error": "In our tests on 80 compounds of Cu or Ag, HSE06 missed the measured gap by 0.35 eV on average, and was usually too narrow."}, "notes": ["HSE06's band edges were sought on its k-mesh, at points where the ground state's bands lie at or near their edges, and where its own levels pointed to a narrower gap. So a place that symmetry doesn't fix is usually taken from those bands, and is only rough.", "Coordinates of k are in the reciprocal axes of the conventional cell."], "structure": {"cell": {"a": 16.995, "b": 9.477, "c": 9.63, "beta": 123.26}, "sites": [["Ag", "4e", 0, 0.0688, 0.25], ["Ag", "8f", 0.1488, 0.1105, 0.7663], ["La", "4e", 0, 0.4631, 0.25], ["P", "8f", 0.1003, 0.2504, 0.0679], ["S", "8f", 0.0402, 0.3131, 0.5756], ["S", "8f", 0.1256, 0.0516, 0.0173], ["S", "8f", 0.1391, 0.2494, 0.3094], ["S", "8f", 0.172, 0.3988, 0.0269]], "relaxed_in": "r²SCAN", "starting_structure": "a guess, made by putting other elements into another crystal's structure, and relaxing or resizing it with learned potentials"}, "values": {"band_gap_eV": 3.04, "gap_type": "indirect", "valence_top_at": "near k = (1.07, 0.03, −0.26)", "conduction_bottom_at": "near k = (0.8, 0, −0.42)", "least_direct_gap_eV": 3.11, "least_direct_gap_at": "near k = (0.83, 0, −0.33)", "band_gap_with_spin_orbit_eV": 3.04}, "ground_state": {"method": "r²SCAN", "program": "dft", "energy_above_hull_meV_per_atom": 12, "band_gap_eV": 2.3, "magnetic_order": "none"}, "notes_on_the_results": {"notes": ["At their nearest, the two edges' k-points lie 0.22 Å⁻¹ apart.", "Spin–orbit coupling doesn't change the gap in r²SCAN on this structure, and so is taken not to change HSE06's."]}, "run_times": {"this_property": ["HSE06 single point with band energies (28 atoms, 16 k-points, bands at 7 k-points): 48 s on 32 vCPUs (AMD EPYC).", "r²SCAN+SOC single point with band energies (28 atoms, 16 k-points, with a search for the band edges over many further k-points): 39 s on 16 vCPUs (AMD EPYC).", "Together these used 36 vCPU-minutes.", "Of these, the runs added for a study of the band edges with spin–orbit coupling (methods run: r²SCAN+SOC) used 10 vCPU-minutes.", "A calculation may also rest on runs that weren't added for it."]}}